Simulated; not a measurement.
{"series": "Local modes of N_O–P_Si in zircon, ZrSiO₄, by charge", "what_changes": "the charge", "about": "These values are gathered from the members' own records, and the series may have further members that aren't given here. A pair of members is compared in the methods that have both. The methods disagree on it if two put it in opposite orders, each by more than any stated margin, and it's otherwise too close to tell if one is within that margin. Signs are counted likewise. A percentage is null where the mean size is within the margin. Agreement between methods doesn't show that they're right.", "quantities": [{"quantity": "the harmonic wavenumber of the highest local vibrational mode of the defect's light atoms and their neighbours, in cm⁻¹", "methods_and_checks": ["Plane-wave PAW DFT in VASP, by finite displacements, in cells of 64 to 224 sites. Each method relaxes the defect itself, on one fixed lattice. A mode counts as local only outside the host's phonon bands, so a defect with none may still vibrate faster than one whose mode lies in a gap between them. Another method's value is for the mode that is highest in r²SCAN, though it may not be that method's own highest. It's r²SCAN's value times their ratio, which may be from a smaller cell or fewer k-points. A small v is a vacancy. For modes of heavier atoms, r²SCAN passed a check against 45 measured lines in semiconductors, with none in an oxide. It found no mode for one. Its harmonic values of the rest were 2.0% off on average and 9% at worst, and its changes between defects in one host were 8% off, with the right sign in 269 of the 270 that were over 3%. HSE06 was about 2% off, and PBEsol and RPBE 3 to 4% too low."], "members": [{"member": "-2", "note": "In r²SCAN it lies 5% above the host's phonon bands, but so near them that the longest longitudinal optical waves, which the cell lacks, may reach it. The light atom with the largest share is N (56%), which is nearest to P at 1.57 Å and Zr at 2.12 Å.", "r²SCAN": 1157.0, "HSE06": 1159.0, "PBEsol": 1128.0, "RPBE": 1139.0}, {"member": "0", "note": "In r²SCAN it lies 7% above the host's phonon bands. The light atom with the largest share is N (65%), which is nearest to P at 1.56 Å and Zr at 2.11 Å.", "r²SCAN": 1182.0, "HSE06": 1186.0, "PBEsol": 1159.0, "RPBE": 1167.0}, {"member": "+1", "note": "In r²SCAN it lies 2% above the host's phonon bands, but so near them that the longest longitudinal optical waves, which the cell lacks, may reach it. The light atom with the largest share is P (28%), which is nearest to O at 1.54 Å and O at 1.54 Å.", "r²SCAN": 1124.0, "HSE06": 1139.0, "PBEsol": 1089.0, "RPBE": 1100.0}], "agreement": {"margin": 10.0, "all methods": {"on_each_member's_sign": {"agree": 3, "disagree": 0}, "on_each_pair's_order": {"agree": 3, "disagree": 0}}, "HSE06 against r²SCAN": {"on_each_member's_sign": {"agree": 3, "disagree": 0}, "on_each_pair's_order": {"agree": 3, "disagree": 0}, "mean_difference": 7.0, "mean_absolute_difference_as_percent_of_the_mean_size": 0.6, "mean_absolute_difference_in_changes_between_members_as_percent_of_their_mean_size": 22.4}, "PBEsol against r²SCAN": {"on_each_member's_sign": {"agree": 3, "disagree": 0}, "on_each_pair's_order": {"agree": 3, "disagree": 0}, "mean_difference": -29.0, "mean_absolute_difference_as_percent_of_the_mean_size": 2.5, "mean_absolute_difference_in_changes_between_members_as_percent_of_their_mean_size": 20.7}, "RPBE against r²SCAN": {"on_each_member's_sign": {"agree": 3, "disagree": 0}, "on_each_pair's_order": {"agree": 3, "disagree": 0}, "mean_difference": -19.0, "mean_absolute_difference_as_percent_of_the_mean_size": 1.6, "mean_absolute_difference_in_changes_between_members_as_percent_of_their_mean_size": 15.5}}}]}